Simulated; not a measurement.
{"material": "F-43m ZnSe(110) on Pnma Sb₂Se₃(100)", "family": "junctions of semiconductors and insulators", "design": {"substrate": "Sb2Se3", "film": "ZnSe", "fit": 1}, "method": "One abrupt interface between two stoichiometric slabs in vacuum, at 0 K, with the film strained to the substrate. Indices are on the axes of each space group's standard setting. Each crystal was relaxed beforehand in r²SCAN+rVV10 in VASP. The learned potential PET-MAD ranked its faces and endings, and with D3 chose the arrangement, and but for magnetic metals and some other magnets set the film's thinning and inner displacements and each slab's far face, which DFT holds as they are. r²SCAN+rVV10 in our DFT code (PAW, 480 eV, dipole correction) relaxed up to 6 Å on each side of the interface, and the same atoms of each slab alone, for up to three pairs of endings. The values are those of the pair with the highest work of separation less the cost of its two cuts, which is the potential's less what the bare slabs gain in DFT. Band edges are those of the unstrained bulk crystals in HSE06, plus any spin–orbit shift from r²SCAN in VASP, lined up by the atoms' potentials in each slab's middle, and followed to the interface along any field there.", "check_against_measurements": {"summary": "The valence offsets were compared with published measurements on 103 pairs, whatever face was measured, and the conduction offsets on 40, many of them derived from measured gaps. They were 0.91 and 0.93 eV off (root mean square). Half of the valence offsets were within 0.38 eV, but 19 missed by over 1 eV, and the worst by 3.9 eV. Sorted afterwards, those with a face that is said to be made neutral by a partly filled plane, or with a warning of a field, did no better than predicting no change, and those with a gap of over 6 eV were about 1.2 eV off. The work and the dipole are unchecked. About a fifth of the library was added after this comparison: most of its magnets, ordered alloys and semimetals, every crystal of over 24 atoms, and those with Pr, Nd or a noble gas.", "properties": {"valence offset": {"bar": "missed, with a mean error in a change of 0.92 eV, against a bar of 0.35 and 1.76 for predicting no change", "least_change_taken_as_resolved": "0.95 eV"}, "conduction offset": {"bar": "missed, with a mean error in a change of 0.70 eV, against a bar of 0.35 and 1.42 for predicting no change", "least_change_taken_as_resolved": "0.95 eV"}}}, "known_limit": "Our DFT code often warns that a k-mesh, which is shifted off Γ, lacks the crystal's symmetry. For 107 bulk crystals with that warning, the HSE06 gaps were within 0.1 eV of VASP's. Its effect on the slabs is untested.", "warnings": ["Nothing tests how far the two crystals would react in time, or whether this interface could be grown. Other faces, endings or oxygen contents can give very different values."], "substrate": {"formula": "Sb2Se3", "space_group": "Pnma", "lattice_lengths_A": [11.993, 3.991, 11.636], "face": "(100)", "cells_in_the_ending": 1, "outer_planes_before_relaxing": "Se, SbSe at 0.9 Å, SbSe at 2.0 Å, SbSe at 3.0 Å", "on_the_relaxed_bare_face": "each element's outermost atom lies at a depth of 0.0 Å for Se and 0.9 Å for Sb", "hse06_gap_eV": 1.34, "r2scan_rvv10_gap_without_spin_orbit_coupling_eV": 1.12, "spin_orbit_coupling_included": true, "bare_ionisation_energy_eV": 5.47, "bare_electron_affinity_eV": 4.13}, "film": {"formula": "ZnSe", "space_group": "F-43m", "lattice_lengths_A": [5.645, 5.645, 5.645], "face": "(110)", "cells_in_the_ending": 1, "outer_planes_before_relaxing": "ZnSe, ZnSe at 2.0 Å", "on_the_relaxed_bare_face": "each element's outermost atom lies at a depth of 0.0 Å for Se and 0.6 Å for Zn", "note": "The lattice lengths are the unstrained crystal's, and the bare levels the strained film's.", "hse06_gap_eV": 2.34, "r2scan_rvv10_gap_without_spin_orbit_coupling_eV": 1.87, "spin_orbit_coupling_included": true, "bare_ionisation_energy_eV": 6.18, "bare_electron_affinity_eV": 3.84}, "fit": "2 cells of ZnSe(110) on 1 of Sb₂Se₃(100), with [1-10] along [010], in 46.4 Å² and 80 atoms; the film is strained by +3.1% and +0.0% in the plane and −1.2% along its normal", "values": {"valence_offset_eV": 0.13, "conduction_offset_eV": 1.13, "work_of_separation_J_per_m2": 0.28, "shortest_distance_across_A": 2.64, "interface_dipole_eV": 0.83, "alignment": "between types I and II, as the two valence edges are nearly level"}, "standard_errors": {}, "definitions": {"valence_offset_eV": "The film's valence edge less the substrate's.", "conduction_offset_eV": "The film's conduction edge less the substrate's.", "work_of_separation_J_per_m2": "The energy to part the interface into two relaxed slabs, with the film still strained.", "shortest_distance_across_A": "The shortest distance between an atom of the substrate and one of the film.", "interface_dipole_eV": "How far joining raises the film's levels against the substrate's, from where a common vacuum level puts them."}, "search": ["the learned potential PET-MAD, with D3's dispersion, relaxed 32 placings, and has a work of separation of 0.32 J/m² for this one", "Sb₂Se₃ ends, before relaxing and in one cell of its face, in Se, SbSe at 0.9 Å, SbSe at 2.0 Å, SbSe at 3.0 Å", "ZnSe ends, before relaxing and in one cell of its face, in ZnSe, ZnSe at 2.0 Å"], "other_endings": [], "bonding": "shortest distance across 2.64 Å (Zn–Se, the film's atom first); contacts within 1.17 times their covalent radii and 0.7 Å of both atoms' shortest: Zn–Se 2.2 per nm² at 2.64 Å", "structure": {"cell_A": [[3.991, 0.0, 0.0], [0.0, 11.636, 0.0], [0.0, 0.0, 57.6]], "symbols": "Se Sb Se Se Sb Sb Se Se Sb Se Se Sb Se Se Sb Sb Se Se Sb Se Se Sb Se Se Sb Sb Se Se Sb Se Se Sb Se Se Sb Sb Se Se Sb Se Zn Se Zn Se Zn Se Zn Se Zn Se Zn Se Zn Se Zn Se Zn Se Zn Se Zn Se Zn Se Zn Se Zn Se Zn Se Zn Se Zn Se Zn Se Zn Se Zn Se", "substrate_atoms": 40, "positions_from_the_learned_potential_A": [[0.99, 2.22, 7.03], [2.99, 0.53, 7.9], [2.99, 5.28, 7.85], [1.0, 10.08, 9.02], [0.99, 4.04, 9.09], [2.99, 7.88, 10.01], [2.99, 1.49, 10.28], [0.99, 6.42, 11.11], [0.99, 11.21, 11.35], [2.99, 9.39, 12.18], [1.0, 3.57, 13.13], [2.99, 5.38, 13.91], [2.99, 0.63, 14.12], [1.0, 7.3, 15.01], [1.0, 2.0, 15.29], [2.99, 9.64, 16.01], [2.99, 4.33, 16.29], [1.0, 11.0, 17.18], [1.0, 6.26, 17.4], [2.99, 8.07, 18.17], [1.0, 2.25, 19.13], [2.99, 0.44, 19.91], [2.99, 5.18, 20.12], [1.0, 10.15, 21.01], [1.0, 3.82, 21.29], [2.99, 7.81, 22.01], [2.99, 1.49, 22.29], [1.0, 6.45, 23.18], [1.0, 11.2, 23.39], [2.99, 9.39, 24.17], [1.01, 3.7, 25.15], [3.01, 5.58, 26.06], [3.01, 0.76, 26.08], [1.01, 7.32, 27.21], [1.01, 2.3, 27.33], [3.0, 10.24, 27.68], [3.0, 4.21, 28.31], [1.01, 11.05, 29.21], [1.0, 6.3, 29.65], [3.0, 7.89, 30.57], [1.0, 9.17, 49.95], [2.99, 8.03, 50.57], [3.0, 0.86, 48.55], [1.0, 11.05, 48.46], [1.0, 9.57, 46.48], [3.0, 8.12, 46.52], [3.0, 0.85, 44.54], [1.0, 11.05, 44.54], [1.0, 9.58, 42.57], [2.99, 8.14, 42.57], [3.0, 0.85, 40.59], [1.0, 11.05, 40.59], [1.0, 9.58, 38.62], [2.99, 8.14, 38.62], [3.0, 0.85, 36.68], [1.0, 11.03, 36.65], [1.0, 9.55, 34.65], [3.0, 8.11, 34.67], [2.99, 0.45, 33.26], [1.0, 10.95, 32.66], [1.0, 3.35, 49.95], [2.99, 2.21, 50.57], [3.0, 6.68, 48.55], [1.0, 5.23, 48.46], [1.0, 3.76, 46.48], [3.0, 2.3, 46.52], [3.0, 6.67, 44.54], [1.0, 5.23, 44.54], [1.0, 3.76, 42.57], [2.99, 2.32, 42.57], [3.0, 6.67, 40.59], [1.0, 5.23, 40.59], [1.0, 3.76, 38.62], [2.99, 2.32, 38.62], [3.0, 6.67, 36.65], [1.0, 5.23, 36.66], [1.0, 3.8, 34.64], [3.0, 2.35, 34.72], [3.0, 6.53, 32.8], [1.0, 5.14, 32.63]], "relaxed_positions_A": [[0.99, 2.22, 7.03], [2.99, 0.53, 7.9], [2.99, 5.28, 7.85], [1.0, 10.08, 9.02], [0.99, 4.04, 9.09], [2.99, 7.88, 10.01], [2.99, 1.49, 10.28], [0.99, 6.42, 11.11], [0.99, 11.21, 11.35], [2.99, 9.39, 12.18], [1.0, 3.57, 13.13], [2.99, 5.38, 13.91], [2.99, 0.63, 14.12], [1.0, 7.3, 15.01], [1.0, 2.0, 15.29], [2.99, 9.64, 16.01], [2.99, 4.33, 16.29], [1.0, 11.0, 17.18], [1.0, 6.26, 17.4], [2.99, 8.07, 18.17], [1.0, 2.25, 19.13], [2.99, 0.44, 19.91], [2.99, 5.18, 20.12], [1.0, 10.15, 21.01], [1.0, 3.82, 21.29], [2.99, 7.81, 22.01], [2.99, 1.49, 22.29], [1.0, 6.45, 23.18], [1.0, 11.2, 23.39], [2.99, 9.39, 24.17], [1.01, 3.68, 25.14], [3.01, 5.57, 26.06], [3.0, 0.74, 26.06], [1.01, 7.31, 27.19], [1.01, 2.3, 27.32], [3.0, 10.24, 27.68], [3.0, 4.2, 28.29], [1.01, 11.05, 29.22], [1.01, 6.33, 29.66], [3.0, 7.92, 30.57], [1.0, 9.17, 49.94], [3.0, 8.03, 50.57], [3.0, 0.86, 48.54], [1.0, 11.05, 48.46], [1.0, 9.58, 46.48], [3.0, 8.13, 46.52], [3.0, 0.86, 44.53], [1.0, 11.05, 44.53], [1.0, 9.58, 42.56], [3.0, 8.14, 42.56], [3.0, 0.86, 40.59], [1.0, 11.05, 40.59], [1.0, 9.58, 38.62], [3.0, 8.14, 38.62], [3.0, 0.85, 36.68], [1.0, 11.04, 36.65], [1.0, 9.56, 34.65], [3.0, 8.13, 34.68], [2.99, 0.45, 33.27], [1.0, 10.95, 32.65], [1.0, 3.35, 49.94], [3.0, 2.21, 50.57], [3.0, 6.68, 48.54], [1.0, 5.23, 48.46], [1.0, 3.76, 46.48], [3.0, 2.31, 46.52], [3.0, 6.67, 44.53], [1.0, 5.23, 44.53], [1.0, 3.77, 42.56], [3.0, 2.33, 42.56], [3.0, 6.67, 40.59], [1.0, 5.23, 40.59], [1.0, 3.77, 38.62], [3.0, 2.33, 38.62], [3.0, 6.67, 36.65], [1.0, 5.23, 36.64], [1.0, 3.8, 34.64], [3.0, 2.36, 34.71], [3.0, 6.54, 32.82], [1.0, 5.16, 32.62]], "largest_force_eV_per_A": 0.051}, "run_times": ["structure search with the learned potential PET-MAD and D3 (80 atoms): 214 s on 16 vCPUs (AMD EPYC).", "r²SCAN+rVV10 potentials and edges of a bulk crystal in our DFT code, 2 runs (2 to 20 atoms): 5 to 27 s each on 16 vCPUs (AMD EPYC, Intel Xeon).", "HSE06 band edges of a bulk crystal in our DFT code, 2 runs (2 to 20 atoms): 6 to 43 s each on 16 vCPUs (AMD EPYC).", "r²SCAN+rVV10 relaxation of a slab in our DFT code, 3 runs (40 to 80 atoms): 29 to 189 s each on 16 vCPUs (AMD EPYC, Intel Xeon).", "r²SCAN+rVV10 single point of a slab in our DFT code, 3 runs (40 to 80 atoms): 41 to 116 s each on 16 vCPUs (AMD EPYC)."]}